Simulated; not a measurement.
{"formula": "La3Y13O24", "space_group": "C2", "property": "orbital make-up of the electronic states", "method": {"name": "r²SCAN, with Löwdin's projections of the states", "program": "our DFT code", "known_error": "In our tests on 61 crystals, our DFT code and VASP agreed within 0.05 eV on a centre and 1 point on a share nine times in ten, but another choice of orbitals often changes a share by 10 to 60% of itself, and typically moves a centre by 0.1 eV, or by 0.3 for an early metal's d and 0.7 for a metal's p."}, "notes": ["Our DFT code projects the states on free atoms' orbitals, made orthogonal by Löwdin's method, and our own script averages over energy, so counts and shares are approximate.", "A shell's centre is the mean energy of the middle 80% of its filled states, over all its element's atoms, and its marks are the means around their 10% and 90% points. Its count includes its share of the bonds, so a formally empty shell has one too.", "What a shell has below the lowest energy that is counted, as in the 2s bands of N, O and F, is left out, so its count can be short.", "Energies are from the valence-band top, and states are counted down to −12 eV. A shell may have gaps between its marks, so its centre is a mean and needn't be a level. Weight in a distant band can pull a mark far out, and the centre too.", "The shares of the highest filled and the lowest empty state are means over any states that are degenerate with them. Those within 0.3 eV can differ, since a flatter band nearby can outweigh that state.", "The d shells of La and Y are wide enough to take in part of the neighbours' states, so their weight in the filled states can be too high.", "The f shell of La is empty in the free atom, so its count is mixed in from other states, and its weight in the filled states depends much on the projection.", "r²SCAN puts the empty f levels of La too low, so their share of the lowest empty states can be too high.", "The remaining notes are on the crystal's structure and ground state.", "The gap in r²SCAN is typically 20 to 30% too narrow, by our tests."], "caution": "Some of these results are doubtful; see the notes after them.", "values": {"filled_shells": {"La 5d": {"electrons_per_atom": 1.2, "centre_eV": -1.98, "lower_mark_eV": -2.8, "upper_mark_eV": -0.9}, "La 4f": {"electrons_per_atom": 0.2, "centre_eV": -1.04, "lower_mark_eV": -2.2, "upper_mark_eV": -0.2}, "Y 4d": {"electrons_per_atom": 1.2, "centre_eV": -1.96, "lower_mark_eV": -2.7, "upper_mark_eV": -0.9}, "O 2p": {"electrons_per_atom": 4.9, "centre_eV": -1.43, "lower_mark_eV": -2.5, "upper_mark_eV": -0.4}}, "shares_within_0.3_eV_of_the_valence_band_top_percent": {"O 2p": 92, "Y 4d": 2, "La 4f": 1, "La 5d": 1, "the rest": 4}, "shares_within_0.3_eV_of_the_conduction_band_bottom_percent": {"Y 4d": 20, "La 5d": 10, "La 4f": 9, "O 2p": 9, "the rest": 52}, "shares_of_the_highest_filled_state_percent": {"O 2p": 90, "La 4f": 2, "Y 4d": 2, "La 5d": 1, "the rest": 6}, "shares_of_the_lowest_empty_state_percent": {"Y 4d": 18, "La 5d": 8, "La 4f": 7, "O 2p": 6, "the rest": 61}}, "structure": {"cell": {"a": 15.157, "b": 10.759, "c": 10.746, "beta": 134.78}, "sites": [["La", "2a", 0, 0, 0], ["La", "4c", 0.2199, 0.5264, 0.9707], ["Y", "2a", 0, 0.4899, 0], ["Y", "2b", 0, 0.0599, 0.5], ["Y", "2b", 0, 0.5624, 0.5], ["Y", "4c", 0.0048, 0.7742, 0.2538], ["Y", "4c", 0.0065, 0.2806, 0.2618], ["Y", "4c", 0.2191, 0.0282, 0.4716], ["Y", "4c", 0.2476, 0.7792, 0.7123], ["Y", "4c", 0.2492, 0.2751, 0.7792], ["O", "4c", 0.0971, 0.406, 0.7005], ["O", "4c", 0.0968, 0.6467, 0.9926], ["O", "4c", 0.098, 0.9076, 0.4873], ["O", "4c", 0.1056, 0.153, 0.2232], ["O", "4c", 0.1229, 0.1422, 0.771], ["O", "4c", 0.1275, 0.9043, 0.9759], ["O", "4c", 0.1298, 0.636, 0.478], ["O", "4c", 0.131, 0.4204, 0.2822], ["O", "4c", 0.1329, 0.3649, 0.0162], ["O", "4c", 0.134, 0.6855, 0.7497], ["O", "4c", 0.1421, 0.1761, 0.5242], ["O", "4c", 0.1487, 0.8749, 0.2736]], "relaxed_in": "r²SCAN", "starting_structure": "a guess, made by putting other elements into another crystal's structure, and relaxing or resizing it with learned potentials"}, "ground_state": {"method": "r²SCAN", "program": "our DFT code", "energy_above_hull_meV_per_atom": 17, "magnetic_order": "none"}, "notes_on_the_results": {"notes": ["The rest of the states lies in shells that aren't named, such as most elements' outer s, or in no orbital, as between the atoms. At the conduction-band bottom it is so large that the named shells are a poor description. Most metals' empty p shells aren't projected on, so their neighbours' counts and shares take in part of that weight."]}, "run_times": {"this_property": ["Our DFT code, r²SCAN single point with density of states (40 atoms, 4×4×4 k-mesh, 8×8×8 k-mesh for the density of states): 6.0 min on 16 vCPUs (AMD EPYC)."]}}